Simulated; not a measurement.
{"series": "Pairs of Nb on a site of Zr with a defect on a site of Zr in monoclinic ZrO2, at the charge -3", "what_changes": "the partner", "about": "These values are gathered from the members' own records, and the series may have further members that aren't given here. A pair of members is compared in the methods that have both. The methods disagree on it if two put it in opposite orders, each by more than any stated margin, and it's otherwise too close to tell if one is within that margin. Signs are counted likewise. A percentage is null where the mean size is within the margin. Agreement between methods doesn't show that they're right.", "quantities": [{"quantity": "the relaxation volume with the Fermi level tied to the valence band's edge, in Å³", "methods_and_checks": ["Plane-wave PAW DFT, from supercells' stresses, with each method on its own lattice. Against measurements, and as a share of their mean size, HSE06 missed the volumes of 12 dopants in Si, Ge, GaAs and diamond by 20% on average, the pressure shifts of 16 levels in Si, Ge, GaAs and InP by 19%, and the traceless dipoles of 6 defects in Si and diamond by 26%, with every clear sign right. Most of those levels' shifts are largely the band's own. No other host was checked, and so no oxide or nitride."], "members": [{"member": "Ca on a site of Zr", "note": "In the search this pair lay above its separated parts at every Fermi level, so it isn't bound, and would last only while they can't move.", "HSE06": 9.1, "DD-r²SCAN": 12.7, "r²SCAN": 11.8}, {"member": "Mg on a site of Zr", "note": "In the search this pair lay above its separated parts at every Fermi level, so it isn't bound, and would last only while they can't move.", "HSE06": 2.1, "DD-r²SCAN": 5.9, "r²SCAN": 5.0}, {"member": "Sr on a site of Zr", "note": "In the search this pair lay above its separated parts at every Fermi level, so it isn't bound, and would last only while they can't move.", "HSE06": 14.5, "DD-r²SCAN": 17.8, "r²SCAN": 17.1}, {"member": "a vacancy of Zr", "HSE06": 2.1, "DD-r²SCAN": 4.4, "r²SCAN": 4.0}], "agreement": {"margin": 0.7, "all methods": {"on_each_member's_sign": {"agree": 4, "disagree": 0}, "on_each_pair's_order": {"agree": 5, "disagree": 0, "too_close_to_tell": 1}}, "DD-r²SCAN against HSE06": {"on_each_member's_sign": {"agree": 4, "disagree": 0}, "on_each_pair's_order": {"agree": 5, "disagree": 0, "too_close_to_tell": 1}, "mean_difference": 3.25, "mean_absolute_difference_as_percent_of_the_mean_size": 46.8, "mean_absolute_difference_in_changes_between_members_as_percent_of_their_mean_size": 10.9}, "r²SCAN against HSE06": {"on_each_member's_sign": {"agree": 4, "disagree": 0}, "on_each_pair's_order": {"agree": 5, "disagree": 0, "too_close_to_tell": 1}, "mean_difference": 2.53, "mean_absolute_difference_as_percent_of_the_mean_size": 36.3, "mean_absolute_difference_in_changes_between_members_as_percent_of_their_mean_size": 7.0}}}]}